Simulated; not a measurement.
{"material": "Cmcm BaZnOS(010) on I4₁/a CaZnF₄(101)", "family": "junctions of semiconductors and insulators", "design": {"substrate": "CaZnF4", "film": "BaZnOS", "fit": 1}, "method": "One abrupt interface between two stoichiometric slabs in vacuum, at 0 K, with the film strained to the substrate. Indices are on the axes of each space group's standard setting. Each crystal was relaxed beforehand in r²SCAN+rVV10 in VASP. The learned potential PET-MAD ranked its faces and endings, and with D3 chose the arrangement, and but for magnetic metals and some other magnets set the film's thinning and inner displacements and each slab's far face, which DFT holds as they are. r²SCAN+rVV10 in our DFT code (PAW, 480 eV, dipole correction) relaxed up to 6 Å on each side of the interface, and the same atoms of each slab alone, for up to three pairs of endings. The values are those of the pair with the highest work of separation less the cost of its two cuts, which is the potential's less what the bare slabs gain in DFT. Band edges are those of the unstrained bulk crystals in HSE06, plus any spin–orbit shift from r²SCAN in VASP, lined up by the atoms' potentials in each slab's middle, and followed to the interface along any field there.", "check_against_measurements": {"summary": "The valence offsets were compared with published measurements on 103 pairs, whatever face was measured, and the conduction offsets on 40, many of them derived from measured gaps. They were 0.91 and 0.93 eV off (root mean square). Half of the valence offsets were within 0.38 eV, but 19 missed by over 1 eV, and the worst by 3.9 eV. Sorted afterwards, those with a face that is said to be made neutral by a partly filled plane, or with a warning of a field, did no better than predicting no change, and those with a gap of over 6 eV were about 1.2 eV off. The work and the dipole are unchecked. About a fifth of the library was added after this comparison: most of its magnets, ordered alloys and semimetals, every crystal of over 24 atoms, and those with Pr, Nd or a noble gas.", "properties": {"valence offset": {"bar": "missed, with a mean error in a change of 0.92 eV, against a bar of 0.35 and 1.76 for predicting no change", "least_change_taken_as_resolved": "0.95 eV"}, "conduction offset": {"bar": "missed, with a mean error in a change of 0.70 eV, against a bar of 0.35 and 1.42 for predicting no change", "least_change_taken_as_resolved": "0.95 eV"}}}, "known_limit": "Our DFT code often warns that a k-mesh, which is shifted off Γ, lacks the crystal's symmetry. For 107 bulk crystals with that warning, the HSE06 gaps were within 0.1 eV of VASP's. Its effect on the slabs is untested.", "warnings": ["Nothing tests how far the two crystals would react in time, or whether this interface could be grown. Other faces, endings or oxygen contents can give very different values."], "caution": "Some of these results are doubtful; see the notes after them.", "substrate": {"formula": "CaZnF4", "space_group": "I4_1/a", "lattice_lengths_A": [5.239, 5.239, 10.921], "face": "(101)", "cells_in_the_ending": 1, "outer_planes_before_relaxing": "F, Zn at 0.4 Å, F at 0.9 Å, F at 1.2 Å", "on_the_relaxed_bare_face": "each element's outermost atom lies at a depth of 0.0 Å for F, 0.8 Å for Zn and 1.4 Å for Ca", "hse06_gap_eV": 7.82, "r2scan_rvv10_gap_without_spin_orbit_coupling_eV": 6.02, "spin_orbit_coupling_included": true, "bare_ionisation_energy_eV": 10.13, "bare_electron_affinity_eV": 2.31}, "film": {"formula": "BaZnOS", "space_group": "Cmcm", "lattice_lengths_A": [3.932, 12.838, 6.094], "face": "(010)", "cells_in_the_ending": 1, "outer_planes_before_relaxing": "S, BaZn at 1.2 Å, O₂ at 2.5 Å", "on_the_relaxed_bare_face": "each element's outermost atom lies at a depth of 0.0 Å for S, 1.2 Å for Zn, 1.2 Å for Ba and 2.5 Å for O", "note": "The lattice lengths are the unstrained crystal's, and the bare levels the strained film's.", "hse06_gap_eV": 3.38, "r2scan_rvv10_gap_without_spin_orbit_coupling_eV": 2.62, "spin_orbit_coupling_included": true, "bare_ionisation_energy_eV": 6.31, "bare_electron_affinity_eV": 2.93}, "fit": "4 cells of BaZnOS(010) on 3 of CaZnF₄(101), with [201] along [1-3-1], in 95.2 Å² and 240 atoms; the film is strained by −0.1% and −0.6% in the plane and +0.4% along its normal", "values": {"valence_offset_eV": 4.19, "conduction_offset_eV": -0.26, "work_of_separation_J_per_m2": 0.77, "shortest_distance_across_A": 2.33, "interface_dipole_eV": 0.37, "alignment": "straddling (type I), with the lower conduction edge in BaZnOS and the higher valence edge in BaZnOS"}, "standard_errors": {}, "definitions": {"valence_offset_eV": "The film's valence edge less the substrate's.", "conduction_offset_eV": "The film's conduction edge less the substrate's.", "work_of_separation_J_per_m2": "The energy to part the interface into two relaxed slabs, with the film still strained.", "shortest_distance_across_A": "The shortest distance between an atom of the substrate and one of the film.", "interface_dipole_eV": "How far joining raises the film's levels against the substrate's, from where a common vacuum level puts them."}, "search": ["the learned potential PET-MAD, with D3's dispersion, relaxed 32 placings of 2 pairs of endings, and has a work of separation of 0.90 J/m² for this one", "CaZnF₄ ends, before relaxing and in one cell of its face, in F, Zn at 0.4 Å, F at 0.9 Å, F at 1.2 Å", "BaZnOS ends, before relaxing and in one cell of its face, in S, BaZn at 1.2 Å, O₂ at 2.5 Å"], "other_endings": ["in the same DFT with CaZnF₄ ending in CaF, F at 0.5 Å, F at 0.8 Å, Zn at 1.3 Å, which ranks 0.13 J/m² behind: valence offset +3.52 eV, conduction offset −0.92 eV, dipole +1.29 eV and work of separation 0.70 J/m², with a bare ionisation energy of 8.54 eV for CaZnF₄ and Ba–F nearest across (its joined cell's furthest atom, of F, moved 1.97 Å; less sure, for a rearranged joined cell)"], "bonding": "shortest distance across 2.33 Å (S–Zn, the film's atom first); contacts within 1.17 times their covalent radii and 0.7 Å of both atoms' shortest: S–Zn 3.2 per nm² at 2.33–2.39 Å, Ba–F 7.4 per nm² at 2.63–3.13 Å", "structure": {"cell_A": [[7.859, 6.056, 0.0], [-7.859, 6.056, 0.0], [0.0, 0.0, 51.2]], "symbols": "F Zn F F Ca F F Ca F F Zn F F Zn F F Ca F F Ca F F Zn F F Zn F F Ca F F Ca F F Zn F F Zn F F Ca F F Ca F F Zn F F Zn F F Ca F F Ca F F Zn F F Zn F F Ca F F Ca F F Zn F F Zn F F Ca F F Ca F F Zn F F Zn F F Ca F F Ca F F Zn F F Zn F F Ca F F Ca F F Zn F F Zn F F Ca F F Ca F F Zn F F Zn F F Ca F F Ca F F Zn F F Zn F F Ca F F Ca F F Zn F S Ba Zn O O Zn Ba S S Ba Zn O O Zn Ba S S Ba Zn O O Zn Ba S S Ba Zn O O Zn Ba S S Ba Zn O O Zn Ba S S Ba Zn O O Zn Ba S S Ba Zn O O Zn Ba S S Ba Zn O O Zn Ba S S Ba Zn O O Zn Ba S S Ba Zn O O Zn Ba S S Ba Zn O O Zn Ba S S Ba Zn O O Zn Ba S", "substrate_atoms": 144, "positions_from_the_learned_potential_A": [[-1.85, 6.35, 6.75], [2.41, 7.75, 7.55], [1.07, 9.29, 7.6], [3.54, 9.33, 7.82], [-5.75, 5.13, 8.15], [0.83, 6.88, 8.28], [-1.77, 6.92, 9.31], [-0.24, 8.72, 9.4], [-4.11, 4.82, 9.98], [1.17, 10.41, 10.2], [2.35, 6.12, 10.74], [1.16, 7.67, 10.94], [-1.37, 8.72, 11.4], [2.53, 10.09, 11.65], [-1.66, 6.13, 12.23], [-4.28, 5.47, 12.54], [0.0, 7.58, 12.94], [1.27, 9.55, 13.05], [-3.89, 3.14, 14.01], [0.0, 11.17, 14.12], [1.66, 7.23, 14.52], [-0.95, 6.57, 14.84], [2.62, 8.71, 15.3], [1.27, 10.03, 15.73], [-3.89, 4.94, 16.06], [0.0, 6.25, 16.48], [3.57, 8.4, 16.95], [0.95, 7.74, 17.27], [0.0, 9.85, 17.67], [-6.59, 5.76, 17.78], [-3.89, 5.41, 18.73], [2.62, 7.38, 18.85], [1.66, 9.5, 19.24], [-0.95, 8.83, 19.56], [-5.23, 4.91, 20.0], [-1.17, 6.24, 20.37], [1.46, 7.31, 21.03], [0.02, 8.63, 21.17], [-4.12, 4.52, 21.56], [1.09, 9.97, 22.08], [-2.42, 5.99, 22.19], [-1.32, 8.02, 22.48], [1.64, 8.41, 25.06], [2.7, 9.99, 23.63], [-6.41, 5.75, 24.07], [-3.92, 5.95, 23.78], [0.14, 6.96, 24.87], [-1.14, 8.43, 25.22], [-7.09, 6.35, 6.75], [-2.82, 7.75, 7.55], [3.69, 3.23, 7.6], [-1.7, 9.33, 7.82], [4.73, 5.13, 8.15], [-4.41, 6.88, 8.28], [0.85, 0.86, 9.31], [2.38, 2.66, 9.4], [-1.5, 10.87, 9.98], [3.79, 4.35, 10.2], [-2.89, 6.12, 10.74], [-4.08, 7.67, 10.94], [1.25, 2.66, 11.4], [5.15, 4.04, 11.65], [-6.9, 6.13, 12.23], [6.19, 5.47, 12.54], [-5.24, 7.58, 12.94], [3.89, 3.5, 13.05], [-1.27, 9.2, 14.01], [2.62, 5.12, 14.12], [-3.57, 7.23, 14.52], [-6.19, 6.57, 14.84], [-2.62, 8.71, 15.3], [3.89, 3.97, 15.73], [-1.27, 10.99, 16.06], [-5.24, 6.25, 16.48], [-1.66, 8.4, 16.95], [-4.28, 7.74, 17.27], [2.62, 3.79, 17.67], [3.89, 5.76, 17.78], [6.59, 5.41, 18.73], [-2.62, 7.38, 18.85], [4.28, 3.44, 19.24], [1.66, 2.78, 19.56], [5.27, 4.9, 20.01], [-6.51, 6.28, 20.51], [-3.81, 7.31, 20.89], [2.67, 2.6, 21.17], [-1.5, 10.58, 21.55], [3.75, 3.91, 22.1], [0.02, 0.04, 22.36], [1.7, 2.02, 22.81], [-4.02, 8.63, 25.0], [-2.44, 9.62, 23.66], [4.52, 5.78, 23.94], [-0.95, 11.1, 24.05], [-5.28, 7.2, 24.68], [1.15, 2.49, 25.63], [3.39, 6.35, 6.75], [-0.2, 1.7, 7.55], [-1.55, 3.23, 7.6], [0.92, 3.27, 7.82], [-0.51, 5.13, 8.15], [6.07, 6.88, 8.28], [3.47, 6.92, 9.31], [-2.86, 2.66, 9.4], [1.12, 4.82, 9.98], [-1.45, 4.35, 10.2], [7.58, 6.12, 10.74], [-1.46, 1.61, 10.94], [3.87, 8.72, 11.4], [-0.09, 4.04, 11.65], [3.57, 6.13, 12.23], [0.95, 5.47, 12.54], [5.24, 7.58, 12.94], [-1.35, 3.5, 13.05], [1.35, 3.14, 14.01], [-2.62, 5.12, 14.12], [-0.95, 1.17, 14.52], [4.28, 6.57, 14.84], [0.0, 2.66, 15.3], [-1.35, 3.97, 15.73], [1.35, 4.94, 16.06], [5.24, 6.25, 16.48], [0.95, 2.34, 16.95], [-1.66, 1.68, 17.27], [-2.62, 3.79, 17.67], [-1.35, 5.76, 17.78], [1.35, 5.41, 18.73], [0.0, 1.33, 18.85], [-0.95, 3.44, 19.24], [-3.57, 2.78, 19.56], [0.09, 4.81, 20.06], [3.97, 6.25, 20.48], [-1.27, 1.23, 20.87], [-2.68, 2.53, 21.24], [1.2, 4.47, 21.63], [-1.47, 3.87, 21.97], [2.87, 6.08, 22.45], [3.86, 8.19, 22.66], [-0.93, 1.73, 23.69], [0.23, 3.71, 23.65], [-0.97, 5.66, 23.8], [1.48, 5.67, 24.12], [5.94, 6.65, 24.96], [-2.61, 2.26, 25.93], [3.19, 2.7, 44.45], [3.19, 5.72, 43.27], [-2.71, 8.75, 43.27], [5.15, 4.23, 41.97], [-2.71, 7.2, 41.98], [1.22, 5.72, 40.68], [3.19, 2.7, 40.62], [3.19, 5.72, 39.48], [-2.71, 8.75, 38.03], [5.15, 5.72, 36.91], [3.19, 2.7, 36.81], [3.19, 4.21, 35.53], [-4.67, 7.24, 35.53], [3.19, 5.72, 34.26], [1.22, 2.7, 34.16], [5.15, 5.72, 33.04], [3.19, 2.66, 31.65], [3.19, 5.73, 30.5], [-2.73, 8.72, 30.4], [5.15, 4.18, 29.18], [-2.72, 7.25, 29.08], [1.32, 5.71, 27.9], [3.16, 2.74, 27.64], [3.21, 5.68, 26.7], [-0.74, 8.75, 44.45], [7.12, 5.72, 43.27], [1.22, 8.75, 43.27], [1.22, 10.29, 41.97], [1.22, 7.2, 41.98], [5.15, 5.72, 40.68], [-0.74, 8.75, 40.62], [7.12, 5.72, 39.48], [1.22, 8.75, 38.03], [-6.64, 5.72, 36.91], [-0.74, 8.75, 36.81], [-0.74, 10.27, 35.53], [-0.74, 7.24, 35.53], [7.12, 5.72, 34.26], [-2.71, 8.75, 34.16], [-6.64, 5.72, 33.04], [-0.74, 8.74, 31.61], [7.11, 5.73, 30.46], [1.25, 8.77, 30.38], [1.2, 10.27, 29.1], [1.23, 7.27, 29.13], [5.07, 5.72, 27.95], [-0.76, 8.77, 27.76], [7.06, 5.72, 26.81], [-0.74, 2.7, 44.45], [-0.74, 5.72, 43.27], [1.22, 2.69, 43.27], [1.22, 4.23, 41.97], [1.22, 1.15, 41.98], [-2.71, 5.72, 40.68], [-0.74, 2.7, 40.62], [-0.74, 5.72, 39.48], [1.22, 2.69, 38.03], [1.22, 5.72, 36.91], [-0.74, 2.7, 36.81], [-0.74, 4.21, 35.53], [-0.74, 1.18, 35.53], [-0.74, 5.72, 34.26], [-2.71, 2.7, 34.16], [1.22, 5.72, 33.04], [-0.75, 2.71, 31.61], [-0.73, 5.72, 30.43], [1.24, 2.69, 30.41], [1.25, 4.21, 29.19], [1.26, 1.2, 29.12], [-2.72, 5.74, 27.8], [-0.71, 2.68, 27.71], [-0.65, 5.68, 26.73], [3.19, 8.75, 44.45], [-4.67, 5.72, 43.27], [-2.71, 2.69, 43.27], [-2.71, 4.23, 41.97], [5.15, 7.2, 41.98], [-6.64, 5.72, 40.68], [3.19, 8.75, 40.62], [-4.67, 5.72, 39.48], [-2.71, 2.69, 38.03], [-2.71, 5.72, 36.91], [3.19, 8.75, 36.81], [-4.67, 4.21, 35.53], [3.19, 7.24, 35.53], [-4.67, 5.72, 34.26], [1.22, 8.75, 34.16], [-2.71, 5.72, 33.04], [3.19, 8.79, 31.64], [-4.67, 5.72, 30.43], [-2.73, 2.74, 30.38], [-2.71, 4.22, 29.07], [5.11, 7.24, 29.21], [-6.61, 5.74, 27.86], [3.21, 8.66, 27.57], [-4.7, 5.69, 26.6]], "relaxed_positions_A": [[-1.85, 6.35, 6.75], [2.41, 7.75, 7.55], [1.07, 9.29, 7.6], [3.54, 9.33, 7.82], [-5.75, 5.13, 8.15], [0.83, 6.88, 8.28], [-1.77, 6.92, 9.31], [-0.24, 8.72, 9.4], [-4.11, 4.82, 9.98], [1.17, 10.41, 10.2], [2.35, 6.12, 10.74], [1.16, 7.67, 10.94], [-1.37, 8.72, 11.4], [2.53, 10.09, 11.65], [-1.66, 6.13, 12.23], [-4.28, 5.47, 12.54], [0.0, 7.58, 12.94], [1.27, 9.55, 13.05], [-3.89, 3.14, 14.01], [0.0, 11.17, 14.12], [1.66, 7.23, 14.52], [-0.95, 6.57, 14.84], [2.62, 8.71, 15.3], [1.27, 10.03, 15.73], [-3.89, 4.94, 16.06], [0.0, 6.25, 16.48], [3.57, 8.4, 16.95], [0.95, 7.74, 17.27], [0.0, 9.85, 17.67], [-6.59, 5.76, 17.78], [-3.89, 5.41, 18.73], [2.62, 7.38, 18.85], [1.66, 9.5, 19.24], [-0.95, 8.83, 19.56], [-5.22, 4.89, 20.05], [-1.19, 6.23, 20.34], [1.45, 7.33, 21.01], [0.04, 8.69, 21.19], [-4.05, 4.52, 21.54], [1.18, 10.01, 22.02], [-2.4, 6.03, 22.19], [-1.32, 8.06, 22.44], [1.64, 8.38, 24.95], [2.74, 10.0, 23.66], [-6.36, 5.78, 24.01], [-3.87, 5.93, 23.78], [0.17, 6.94, 24.88], [-1.13, 8.43, 25.2], [-7.09, 6.35, 6.75], [-2.82, 7.75, 7.55], [3.69, 3.23, 7.6], [-1.7, 9.33, 7.82], [4.73, 5.13, 8.15], [-4.41, 6.88, 8.28], [0.85, 0.86, 9.31], [2.38, 2.66, 9.4], [-1.5, 10.87, 9.98], [3.79, 4.35, 10.2], [-2.89, 6.12, 10.74], [-4.08, 7.67, 10.94], [1.25, 2.66, 11.4], [5.15, 4.04, 11.65], [-6.9, 6.13, 12.23], [6.19, 5.47, 12.54], [-5.24, 7.58, 12.94], [3.89, 3.5, 13.05], [-1.27, 9.2, 14.01], [2.62, 5.12, 14.12], [-3.57, 7.23, 14.52], [-6.19, 6.57, 14.84], [-2.62, 8.71, 15.3], [3.89, 3.97, 15.73], [-1.27, 10.99, 16.06], [-5.24, 6.25, 16.48], [-1.66, 8.4, 16.95], [-4.28, 7.74, 17.27], [2.62, 3.79, 17.67], [3.89, 5.76, 17.78], [6.59, 5.41, 18.73], [-2.62, 7.38, 18.85], [4.28, 3.44, 19.24], [1.66, 2.78, 19.56], [5.28, 4.89, 20.06], [-6.52, 6.26, 20.45], [-3.82, 7.3, 20.87], [2.69, 2.63, 21.18], [-1.4, 10.58, 21.51], [3.83, 3.93, 22.05], [0.05, 0.1, 22.36], [1.63, 2.04, 22.71], [-4.0, 8.62, 24.95], [-2.41, 9.64, 23.69], [4.57, 5.8, 23.88], [-0.9, 11.13, 24.0], [-5.23, 7.12, 24.8], [1.19, 2.45, 25.58], [3.39, 6.35, 6.75], [-0.2, 1.7, 7.55], [-1.55, 3.23, 7.6], [0.92, 3.27, 7.82], [-0.51, 5.13, 8.15], [6.07, 6.88, 8.28], [3.47, 6.92, 9.31], [-2.86, 2.66, 9.4], [1.12, 4.82, 9.98], [-1.45, 4.35, 10.2], [7.58, 6.12, 10.74], [-1.46, 1.61, 10.94], [3.87, 8.72, 11.4], [-0.09, 4.04, 11.65], [3.57, 6.13, 12.23], [0.95, 5.47, 12.54], [5.24, 7.58, 12.94], [-1.35, 3.5, 13.05], [1.35, 3.14, 14.01], [-2.62, 5.12, 14.12], [-0.95, 1.17, 14.52], [4.28, 6.57, 14.84], [0.0, 2.66, 15.3], [-1.35, 3.97, 15.73], [1.35, 4.94, 16.06], [5.24, 6.25, 16.48], [0.95, 2.34, 16.95], [-1.66, 1.68, 17.27], [-2.62, 3.79, 17.67], [-1.35, 5.76, 17.78], [1.35, 5.41, 18.73], [0.0, 1.33, 18.85], [-0.95, 3.44, 19.24], [-3.57, 2.78, 19.56], [0.09, 4.81, 20.1], [3.95, 6.24, 20.45], [-1.28, 1.24, 20.83], [-2.65, 2.57, 21.25], [1.26, 4.51, 21.62], [-1.39, 3.91, 21.91], [2.88, 6.11, 22.45], [3.87, 8.21, 22.62], [-0.97, 1.77, 23.65], [0.27, 3.71, 23.69], [-0.92, 5.68, 23.74], [1.52, 5.64, 24.11], [5.96, 6.67, 24.97], [-2.6, 2.27, 25.9], [3.2, 2.69, 44.46], [3.21, 5.71, 43.29], [-2.69, 8.74, 43.29], [5.17, 4.22, 41.99], [-2.69, 7.19, 42.0], [1.24, 5.71, 40.7], [3.21, 2.69, 40.64], [3.2, 5.71, 39.5], [-2.69, 8.74, 38.05], [5.17, 5.71, 36.93], [3.21, 2.69, 36.83], [3.2, 4.2, 35.55], [-4.65, 7.23, 35.55], [3.2, 5.71, 34.28], [1.24, 2.69, 34.18], [5.17, 5.71, 33.06], [3.21, 2.65, 31.64], [3.21, 5.72, 30.54], [-2.7, 8.71, 30.4], [5.17, 4.17, 29.16], [-2.7, 7.25, 29.05], [1.35, 5.7, 27.9], [3.18, 2.74, 27.69], [3.24, 5.67, 26.66], [-0.73, 8.74, 44.46], [7.14, 5.71, 43.29], [1.24, 8.74, 43.29], [1.24, 10.28, 41.99], [1.24, 7.19, 42.0], [5.17, 5.71, 40.7], [-0.72, 8.74, 40.64], [7.13, 5.71, 39.5], [1.24, 8.74, 38.05], [-6.62, 5.71, 36.93], [-0.72, 8.74, 36.83], [-0.72, 10.26, 35.55], [-0.72, 7.23, 35.55], [7.13, 5.71, 34.28], [-2.69, 8.74, 34.18], [-6.62, 5.71, 33.06], [-0.72, 8.73, 31.6], [7.12, 5.72, 30.5], [1.27, 8.76, 30.37], [1.22, 10.25, 29.09], [1.25, 7.26, 29.11], [5.08, 5.71, 27.95], [-0.73, 8.76, 27.78], [7.06, 5.71, 26.79], [-0.73, 2.69, 44.46], [-0.72, 5.71, 43.29], [1.24, 2.68, 43.29], [1.24, 4.22, 41.99], [1.24, 1.14, 42.0], [-2.69, 5.71, 40.7], [-0.72, 2.69, 40.64], [-0.72, 5.71, 39.5], [1.24, 2.69, 38.05], [1.24, 5.71, 36.93], [-0.72, 2.69, 36.83], [-0.72, 4.2, 35.55], [-0.72, 1.17, 35.55], [-0.72, 5.71, 34.28], [-2.69, 2.69, 34.18], [1.24, 5.71, 33.06], [-0.73, 2.7, 31.6], [-0.71, 5.71, 30.47], [1.26, 2.68, 30.41], [1.27, 4.19, 29.17], [1.27, 1.19, 29.11], [-2.68, 5.73, 27.8], [-0.7, 2.66, 27.74], [-0.62, 5.65, 26.7], [3.2, 8.74, 44.46], [-4.65, 5.71, 43.29], [-2.69, 2.68, 43.29], [-2.69, 4.22, 41.99], [5.17, 7.19, 42.0], [-6.62, 5.71, 40.7], [3.21, 8.74, 40.64], [-4.65, 5.71, 39.5], [-2.69, 2.69, 38.05], [-2.69, 5.71, 36.93], [3.21, 8.74, 36.83], [-4.65, 4.2, 35.55], [3.2, 7.23, 35.55], [-4.65, 5.71, 34.28], [1.24, 8.74, 34.18], [-2.69, 5.71, 33.06], [3.2, 8.78, 31.62], [-4.65, 5.71, 30.47], [-2.71, 2.72, 30.38], [-2.69, 4.2, 29.05], [5.13, 7.24, 29.18], [-6.6, 5.73, 27.87], [3.25, 8.64, 27.62], [-4.69, 5.66, 26.61]], "largest_force_eV_per_A": 0.064}, "notes_on_the_results": {"warnings": ["The joined cell has rearranged, moving an atom of F in CaZnF₄ by 1.8 Å, and another search could end elsewhere."]}, "run_times": ["structure search with the learned potential PET-MAD and D3 (240 atoms): 555 s on 16 vCPUs (Intel Xeon).", "r²SCAN+rVV10 potentials and edges of a bulk crystal in our DFT code, 2 runs (8 to 12 atoms): 7 to 9 s each on 16 vCPUs (AMD EPYC, Intel Xeon).", "HSE06 band edges of a bulk crystal in our DFT code, 2 runs (8 to 12 atoms): 10 to 11 s each on 16 vCPUs (AMD EPYC).", "r²SCAN+rVV10 relaxation of a slab in our DFT code, 5 runs (96 to 240 atoms): 86 to 1,768 s each on 16 vCPUs (AMD EPYC, Intel Xeon).", "r²SCAN+rVV10 single point of a slab in our DFT code, 5 runs (96 to 240 atoms): 34 to 500 s each on 16 vCPUs (Intel Xeon)."]}